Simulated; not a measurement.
{"series": "Single impacts of Ar on β-Si₃N₄(0001) with 6.0 NH₂ and 6.0 NH per nm², after 6.0 exchanges per nm² of NH₂ for Cl, along the normal, aimed at a point 0.1 Å from the highest Si atom", "what_changes": "the impact's energy", "about": "These values are gathered from the members' own records, and the series may have further members that aren't given here. A pair of members is compared in the methods that have both. The methods disagree on it if two put it in opposite orders, each by more than any stated margin, and it's otherwise too close to tell if one is within that margin. Signs are counted likewise. A percentage is null where the mean size is within the margin. Agreement between methods doesn't show that they're right.", "quantities": [{"quantity": "the share of its energy that the projectile takes away, in %", "methods_and_checks": ["Each value is from one trajectory of a neutral atom into a slab at rest, by Born–Oppenheimer dynamics in VASP in the functional that is named. It hasn't been checked against measurements. The periodic cells are small, which can change what leaves and the damage. Such cells were tested against much larger ones with Ar, on a learned potential. Where either cell lost an atom off its top, both lost as many in about 70%. The counts of broken bonds differed by 28% of their mean. Bonds are judged by distance."], "members": [{"member": "25 eV", "note": "In r²SCAN: The Ar is reflected, and keeps 2.32 eV (9.3% of its energy). Nothing else leaves within 442 fs. No bond is left broken or new.", "r²SCAN": 9.3}, {"member": "50 eV", "note": "In r²SCAN: The Ar is reflected, and keeps 3.05 eV (6.1% of its energy). Knocked off the top: Cl. Knocked clear, but skimming along the surface, with its fate open: Cl. Once relaxed, the slab's remaining atoms are within 0.1 Å of their places, and no bond between them is broken or new. Its own record lists a doubt.", "r²SCAN": 6.1}]}, {"quantity": "the projectile's greatest depth beneath the host's highest atom, in Å", "methods_and_checks": ["Each value is from one trajectory of a neutral atom into a slab at rest, by Born–Oppenheimer dynamics in VASP in the functional that is named. It hasn't been checked against measurements."], "members": [{"member": "25 eV", "r²SCAN": -1.64}, {"member": "50 eV", "note": "Its own record lists a doubt.", "r²SCAN": -0.63}]}, {"quantity": "the greatest kinetic energy of any of the slab's atoms, in eV", "methods_and_checks": ["Each value is from one trajectory of a neutral atom into a slab at rest, by Born–Oppenheimer dynamics in VASP in the functional that is named. It hasn't been checked against measurements."], "members": [{"member": "25 eV", "r²SCAN": 11.01}, {"member": "50 eV", "note": "Its own record lists a doubt.", "r²SCAN": 19.12}]}, {"quantity": "the potential energy at the step with the greatest force on the projectile, in eV", "methods_and_checks": ["Single points in VASP on structures from one r²SCAN trajectory for each member, counted from the slab at rest and the projectile far away. All the methods share those structures, and what an impact leaves is partly chance, so their agreement doesn't make a jump between members a trend. No such energy has been checked against a measurement."], "members": [{"member": "25 eV", "r²SCAN": 9.21, "r²SCAN+rVV10": 9.08, "PBEsol": 8.57, "RPBE": 9.36}, {"member": "50 eV", "note": "Its own record lists a doubt.", "r²SCAN": 16.18, "r²SCAN+rVV10": 16.04, "PBEsol": 15.25, "RPBE": 16.24, "HSE06": 16.18}], "agreement": {"margin": 0.2, "all methods": {"on_each_member's_sign": {"agree": 2, "disagree": 0}, "on_each_pair's_order": {"agree": 1, "disagree": 0}}, "r²SCAN+rVV10 against r²SCAN": {"on_each_member's_sign": {"agree": 2, "disagree": 0}, "on_each_pair's_order": {"agree": 1, "disagree": 0}, "mean_difference": -0.135, "mean_absolute_difference_as_percent_of_the_mean_size": 1.1, "mean_absolute_difference_in_changes_between_members_as_percent_of_their_mean_size": 0.1}, "PBEsol against r²SCAN": {"on_each_member's_sign": {"agree": 2, "disagree": 0}, "on_each_pair's_order": {"agree": 1, "disagree": 0}, "mean_difference": -0.785, "mean_absolute_difference_as_percent_of_the_mean_size": 6.2, "mean_absolute_difference_in_changes_between_members_as_percent_of_their_mean_size": 4.2}, "RPBE against r²SCAN": {"on_each_member's_sign": {"agree": 2, "disagree": 0}, "on_each_pair's_order": {"agree": 1, "disagree": 0}, "mean_difference": 0.105, "mean_absolute_difference_as_percent_of_the_mean_size": 0.8, "mean_absolute_difference_in_changes_between_members_as_percent_of_their_mean_size": 1.3}}}]}